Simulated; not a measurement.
{"material": "Pnma MoO₃(100) on P4₂/mnm TiO₂(110)", "family": "junctions of semiconductors and insulators", "design": {"substrate": "TiO2", "film": "MoO3", "fit": 1}, "method": "One abrupt interface between two stoichiometric slabs in vacuum, at 0 K, with the film strained to the substrate. Each crystal was relaxed beforehand in r²SCAN+rVV10 in VASP. The learned potential PET-MAD ranked its faces and endings, and with D3 chose the arrangement, and but for a ferromagnet set the film's thinning and inner displacements and each slab's far face, which DFT holds as they are. r²SCAN+rVV10 in our DFT code (PAW, 480 eV, dipole correction) relaxed up to 6 Å on each side of the interface, and the same atoms of each slab alone, for up to three pairs of endings. The values are those of the pair with the highest work of separation less what its two cuts cost in the potential. Band edges are those of the unstrained bulk crystals in HSE06, plus any spin–orbit shift from r²SCAN in VASP, lined up by the atoms' potentials in each slab's middle, and followed to the interface along any field there.", "check_against_measurements": {"summary": "The valence offsets were compared with published measurements on 103 pairs, whatever face was measured, and the conduction offsets on 40, many of them derived from measured gaps. They were 0.91 and 0.93 eV off (root mean square). Half of the valence offsets were within 0.38 eV, but 19 missed by over 1 eV, and the worst by 3.9 eV. Sorted afterwards, those with a face that is said to be made neutral by a partly filled plane, or with a warning of a field, did no better than predicting no change, and those with a gap of over 6 eV were about 1.2 eV off. The work and the dipole are unchecked. About a fifth of the library was added after this comparison: most of its magnets, ordered alloys and semimetals, every crystal of over 24 atoms, and those with Pr, Nd or a noble gas.", "properties": {"valence offset": {"bar": "missed, with a mean error in a change of 0.92 eV, against a bar of 0.35 and 1.76 for predicting no change", "least_change_taken_as_resolved": "0.95 eV"}, "conduction offset": {"bar": "missed, with a mean error in a change of 0.70 eV, against a bar of 0.35 and 1.42 for predicting no change", "least_change_taken_as_resolved": "0.95 eV"}}}, "warnings": ["Nothing tests whether the two crystals would react, or whether this interface could be grown. Other faces, endings or oxygen contents can give very different values."], "substrate": {"formula": "TiO2", "space_group": "P4_2/mnm", "lattice_lengths_A": [4.587, 4.587, 2.957], "face": "(110)", "cells_in_the_ending": 1, "outer_planes_before_relaxing": "O, Ti₂O₂ at 1.3 Å, O at 2.5 Å", "hse06_gap_eV": 3.37, "spin_orbit_coupling_included": false, "bare_ionisation_energy_eV": 8.07, "bare_electron_affinity_eV": 4.69}, "film": {"formula": "MoO3", "space_group": "Pnma", "lattice_lengths_A": [13.616, 3.687, 3.901], "face": "(100)", "cells_in_the_ending": 1, "outer_planes_before_relaxing": "O, MoO at 1.8 Å, O at 2.2 Å", "hse06_gap_eV": 3.2, "spin_orbit_coupling_included": true, "bare_ionisation_energy_eV": 9.55, "bare_electron_affinity_eV": 6.35}, "fit": "4 cells of MoO₃(100) on 3 of TiO₂(110), with [010] along [1-11], in 57.6 Å² and 204 atoms; the film is strained by +3.5% and −3.4% in the plane and +0.5% along its normal", "values": {"valence_offset_eV": -1.45, "conduction_offset_eV": -1.62, "work_of_separation_J_per_m2": 0.2, "shortest_distance_across_A": 2.59, "interface_dipole_eV": 0.03, "alignment": "staggered (type II), with the lower conduction edge in MoO₃ and the higher valence edge in TiO₂"}, "standard_errors": {}, "definitions": {"valence_offset_eV": "The film's valence edge less the substrate's.", "conduction_offset_eV": "The film's conduction edge less the substrate's.", "work_of_separation_J_per_m2": "The energy to part the interface into two relaxed slabs, with the film still strained.", "shortest_distance_across_A": "The shortest distance between an atom of the substrate and one of the film.", "interface_dipole_eV": "How far joining raises the film's levels against the substrate's, from where a common vacuum level puts them."}, "search": ["the learned potential PET-MAD, with D3's dispersion, relaxed 32 placings, and has a work of separation of 0.27 J/m² for this one", "TiO₂ ends, before relaxing and in one cell of its face, in O, Ti₂O₂ at 1.3 Å, O at 2.5 Å", "MoO₃ ends, before relaxing and in one cell of its face, in O, MoO at 1.8 Å, O at 2.2 Å"], "other_endings": [], "bonding": "shortest distance across 2.59 Å (O–O, the film's atom first); contacts within 1.17 times their covalent radii and 0.7 Å of both atoms' shortest: none", "structure": {"cell_A": [[2.957, 6.488, 0.0], [-5.915, 6.488, 0.0], [0.0, 0.0, 53.76]], "symbols": "O Ti Ti O O O O Ti Ti O O O O Ti Ti O O O O Ti Ti O O O O Ti Ti O O O O Ti Ti O O O O Ti Ti O O O O Ti Ti O O O O Ti Ti O O O O Ti Ti O O O O Ti Ti O O O O Ti Ti O O O O Ti Ti O O O O Ti Ti O O O O Ti Ti O O O O Ti Ti O O O O Ti Ti O O O O Ti Ti O O O O Mo O O O O Mo O O Mo O O O O Mo O O Mo O O O O Mo O O Mo O O O O Mo O O Mo O O O O Mo O O Mo O O O O Mo O O Mo O O O O Mo O O Mo O O O O Mo O O Mo O O O O Mo O O Mo O O O O Mo O O Mo O O O O Mo O O Mo O O O O Mo O", "substrate_atoms": 108, "positions_from_the_learned_potential_A": [[-2.95, 6.48, 6.55], [-2.95, 9.73, 8.01], [-1.46, 6.49, 7.61], [-1.47, 8.51, 7.68], [-1.47, 10.95, 7.68], [-2.96, 6.49, 9.09], [-2.96, 9.73, 9.8], [-2.95, 6.49, 10.94], [-1.48, 9.73, 11.16], [-4.44, 5.19, 11.05], [-1.48, 7.79, 11.05], [-2.96, 9.73, 12.34], [-2.96, 6.49, 13.04], [-2.96, 9.73, 14.31], [-1.48, 6.49, 14.31], [-1.48, 8.46, 14.31], [-1.48, 11.0, 14.31], [-2.96, 6.49, 15.58], [-2.96, 9.73, 16.29], [-2.96, 6.49, 17.56], [-1.48, 9.73, 17.56], [-4.44, 5.22, 17.56], [-1.48, 7.76, 17.56], [-2.96, 9.73, 18.83], [-2.96, 6.49, 19.53], [-2.96, 9.81, 20.93], [-1.48, 6.59, 20.71], [-1.48, 8.44, 20.8], [-1.48, 11.03, 20.82], [-2.96, 6.5, 22.08], [-2.96, 9.73, 22.77], [-2.96, 6.47, 23.89], [-1.49, 9.72, 24.25], [-4.45, 5.26, 24.17], [-1.48, 7.7, 24.2], [-2.96, 9.73, 25.3], [-5.9, 6.48, 6.55], [0.0, 3.24, 8.01], [-4.42, 6.49, 7.61], [-4.43, 8.51, 7.68], [1.48, 4.46, 7.68], [0.0, 0.0, 9.09], [0.0, 3.24, 9.8], [-5.9, 6.49, 10.94], [1.48, 3.24, 11.16], [1.48, 5.19, 11.05], [-4.44, 7.79, 11.05], [0.0, 3.24, 12.34], [0.0, 0.0, 13.04], [0.0, 3.24, 14.31], [-4.44, 6.49, 14.31], [-4.44, 8.46, 14.31], [1.48, 4.51, 14.31], [0.0, 0.0, 15.58], [0.0, 3.24, 16.29], [0.0, 0.0, 17.56], [1.48, 3.24, 17.56], [1.48, 5.22, 17.56], [-4.44, 7.76, 17.56], [0.0, 3.24, 18.83], [0.0, 0.0, 19.53], [-0.0, 3.32, 20.92], [-4.44, 6.59, 20.72], [-4.43, 8.44, 20.8], [1.48, 4.54, 20.81], [-0.0, 0.01, 22.08], [0.01, 3.25, 22.75], [-0.01, 0.01, 23.89], [1.47, 3.24, 24.25], [1.47, 5.27, 24.18], [-4.43, 7.71, 24.18], [-0.02, 3.2, 25.28], [0.01, 6.48, 6.55], [-2.95, 3.24, 8.01], [1.5, 6.49, 7.61], [-1.47, 2.03, 7.68], [-1.47, 4.46, 7.68], [0.0, 6.49, 9.09], [0.0, 9.73, 9.8], [0.01, 6.49, 10.94], [-1.48, 3.24, 11.16], [-1.48, 5.19, 11.05], [1.48, 7.79, 11.05], [-2.96, 3.24, 12.34], [0.0, 6.49, 13.04], [0.0, 9.73, 14.31], [1.48, 6.49, 14.31], [-1.48, 1.97, 14.31], [-1.48, 4.51, 14.31], [0.0, 6.49, 15.58], [0.0, 9.73, 16.29], [0.0, 6.49, 17.56], [-1.48, 3.24, 17.56], [-1.48, 5.22, 17.56], [1.48, 7.76, 17.56], [0.0, 9.73, 18.83], [0.0, 6.49, 19.53], [-2.96, 3.32, 20.92], [1.48, 6.58, 20.71], [-1.48, 1.96, 20.8], [-1.48, 4.54, 20.81], [-0.0, 6.5, 22.06], [-0.01, 9.72, 22.75], [-0.0, 6.49, 23.86], [-1.48, 3.24, 24.21], [-1.47, 5.26, 24.14], [1.46, 7.71, 24.15], [-2.94, 3.3, 25.27], [0.67, 2.34, 47.21], [0.86, 2.25, 45.56], [-3.47, 8.04, 45.36], [-0.22, 0.78, 44.97], [-1.67, 7.26, 43.11], [-4.33, 6.48, 42.75], [-2.77, 5.8, 42.52], [-2.6, 5.72, 40.85], [-3.73, 8.16, 40.36], [-3.88, 8.23, 38.71], [-1.76, 7.29, 38.48], [-4.27, 6.44, 38.15], [-3.55, 8.08, 36.25], [-0.15, 0.76, 35.92], [-3.94, 6.29, 35.68], [-4.11, 6.37, 34.02], [0.68, 2.31, 33.52], [0.82, 2.25, 31.85], [-3.53, 8.05, 31.61], [-0.25, 0.77, 31.26], [-1.73, 7.22, 29.46], [-4.36, 6.46, 29.02], [-2.79, 5.77, 28.79], [-2.6, 5.8, 27.12], [2.15, 5.58, 47.21], [2.34, 5.49, 45.56], [-1.99, 11.29, 45.36], [1.25, 4.03, 44.97], [-3.15, 4.01, 43.11], [-2.86, 9.73, 42.75], [-1.29, 9.04, 42.52], [-1.12, 8.97, 40.85], [-2.25, 11.4, 40.36], [-2.4, 11.47, 38.71], [-3.24, 4.05, 38.48], [-2.79, 9.69, 38.15], [-2.07, 11.32, 36.25], [1.33, 4.01, 35.92], [-2.47, 9.54, 35.68], [-2.63, 9.61, 34.02], [2.16, 5.55, 33.52], [2.36, 5.47, 31.86], [-1.99, 11.26, 31.64], [1.23, 4.03, 31.27], [-3.17, 3.99, 29.33], [-2.89, 9.73, 29.0], [-1.34, 8.98, 28.85], [-1.2, 8.66, 27.22], [-3.02, 3.96, 47.21], [-2.83, 3.87, 45.56], [-1.25, 3.18, 45.36], [-0.96, 8.89, 44.97], [0.55, 2.39, 43.11], [0.84, 8.11, 42.75], [-0.55, 0.93, 42.52], [-0.38, 0.86, 40.85], [-1.51, 3.29, 40.36], [-1.66, 3.36, 38.71], [0.46, 2.42, 38.48], [0.91, 8.07, 38.15], [-1.33, 3.21, 36.25], [-0.89, 8.87, 35.92], [1.23, 7.92, 35.68], [1.06, 7.99, 34.02], [-3.02, 3.93, 33.52], [-2.85, 3.85, 31.86], [-1.28, 3.16, 31.62], [-0.98, 8.88, 31.25], [0.53, 2.39, 29.34], [0.84, 8.08, 28.98], [-0.54, 0.91, 28.79], [-0.36, 0.71, 27.13], [-1.55, 7.2, 47.21], [-1.36, 7.11, 45.56], [0.22, 6.42, 45.36], [-2.44, 5.65, 44.97], [2.02, 5.64, 43.11], [-0.64, 4.86, 42.75], [0.93, 4.17, 42.52], [1.1, 4.1, 40.85], [-0.03, 6.53, 40.36], [-0.19, 6.61, 38.71], [1.94, 5.67, 38.48], [-0.57, 4.82, 38.15], [0.15, 6.46, 36.25], [-2.37, 5.63, 35.92], [-0.25, 4.67, 35.68], [-0.42, 4.75, 34.02], [-1.54, 7.17, 33.52], [-1.38, 7.09, 31.86], [0.19, 6.41, 31.63], [-2.48, 5.62, 31.27], [2.01, 5.64, 29.46], [-0.7, 4.87, 29.03], [0.9, 4.22, 28.85], [1.18, 4.35, 27.22]], "relaxed_positions_A": [[-2.95, 6.48, 6.55], [-2.95, 9.73, 8.01], [-1.46, 6.49, 7.61], [-1.47, 8.51, 7.68], [-1.47, 10.95, 7.68], [-2.96, 6.49, 9.09], [-2.96, 9.73, 9.8], [-2.95, 6.49, 10.94], [-1.48, 9.73, 11.16], [-4.44, 5.19, 11.05], [-1.48, 7.79, 11.05], [-2.96, 9.73, 12.34], [-2.96, 6.49, 13.04], [-2.96, 9.73, 14.31], [-1.48, 6.49, 14.31], [-1.48, 8.46, 14.31], [-1.48, 11.0, 14.31], [-2.96, 6.49, 15.58], [-2.96, 9.73, 16.29], [-2.96, 6.49, 17.56], [-1.48, 9.73, 17.56], [-4.44, 5.22, 17.56], [-1.48, 7.76, 17.56], [-2.96, 9.73, 18.83], [-2.96, 6.49, 19.53], [-2.96, 9.8, 20.91], [-1.48, 6.58, 20.71], [-1.48, 8.44, 20.8], [-1.48, 11.03, 20.81], [-2.96, 6.49, 22.08], [-2.96, 9.73, 22.76], [-2.96, 6.47, 23.89], [-1.48, 9.72, 24.23], [-4.44, 5.27, 24.19], [-1.48, 7.7, 24.2], [-2.96, 9.73, 25.3], [-5.9, 6.48, 6.55], [0.0, 3.24, 8.01], [-4.42, 6.49, 7.61], [-4.43, 8.51, 7.68], [1.48, 4.46, 7.68], [0.0, 0.0, 9.09], [0.0, 3.24, 9.8], [-5.9, 6.49, 10.94], [1.48, 3.24, 11.16], [1.48, 5.19, 11.05], [-4.44, 7.79, 11.05], [0.0, 3.24, 12.34], [0.0, 0.0, 13.04], [0.0, 3.24, 14.31], [-4.44, 6.49, 14.31], [-4.44, 8.46, 14.31], [1.48, 4.51, 14.31], [0.0, 0.0, 15.58], [0.0, 3.24, 16.29], [0.0, 0.0, 17.56], [1.48, 3.24, 17.56], [1.48, 5.22, 17.56], [-4.44, 7.76, 17.56], [0.0, 3.24, 18.83], [0.0, 0.0, 19.53], [-0.0, 3.32, 20.9], [-4.44, 6.58, 20.72], [-4.43, 8.44, 20.8], [1.48, 4.54, 20.81], [0.0, 0.01, 22.08], [0.01, 3.25, 22.75], [-0.0, 0.01, 23.89], [1.48, 3.24, 24.23], [1.48, 5.27, 24.2], [-4.43, 7.7, 24.2], [-0.01, 3.2, 25.28], [0.01, 6.48, 6.55], [-2.95, 3.24, 8.01], [1.5, 6.49, 7.61], [-1.47, 2.03, 7.68], [-1.47, 4.46, 7.68], [0.0, 6.49, 9.09], [0.0, 9.73, 9.8], [0.01, 6.49, 10.94], [-1.48, 3.24, 11.16], [-1.48, 5.19, 11.05], [1.48, 7.79, 11.05], [-2.96, 3.24, 12.34], [0.0, 6.49, 13.04], [0.0, 9.73, 14.31], [1.48, 6.49, 14.31], [-1.48, 1.97, 14.31], [-1.48, 4.51, 14.31], [0.0, 6.49, 15.58], [0.0, 9.73, 16.29], [0.0, 6.49, 17.56], [-1.48, 3.24, 17.56], [-1.48, 5.22, 17.56], [1.48, 7.76, 17.56], [0.0, 9.73, 18.83], [0.0, 6.49, 19.53], [-2.96, 3.31, 20.9], [1.48, 6.57, 20.71], [-1.48, 1.95, 20.8], [-1.48, 4.54, 20.81], [0.0, 6.49, 22.07], [-0.01, 9.72, 22.75], [-0.0, 6.48, 23.87], [-1.48, 3.24, 24.21], [-1.47, 5.26, 24.17], [1.47, 7.71, 24.18], [-2.95, 3.29, 25.28], [0.67, 2.34, 47.17], [0.86, 2.25, 45.52], [-3.48, 8.04, 45.33], [-0.23, 0.78, 44.93], [-1.68, 7.26, 43.07], [-4.34, 6.48, 42.71], [-2.77, 5.79, 42.49], [-2.61, 5.72, 40.82], [-3.73, 8.15, 40.33], [-3.89, 8.23, 38.67], [-1.76, 7.29, 38.45], [-4.27, 6.44, 38.11], [-3.55, 8.08, 36.22], [-0.16, 0.76, 35.89], [-3.95, 6.29, 35.65], [-4.12, 6.37, 33.98], [0.68, 2.3, 33.49], [0.87, 2.23, 31.83], [-3.48, 8.03, 31.62], [-0.22, 0.78, 31.25], [-1.72, 7.21, 29.52], [-4.36, 6.45, 29.05], [-2.78, 5.76, 28.83], [-2.58, 5.8, 27.17], [2.15, 5.58, 47.17], [2.34, 5.49, 45.52], [-2.0, 11.28, 45.33], [1.25, 4.03, 44.93], [-3.16, 4.01, 43.07], [-2.86, 9.73, 42.71], [-1.29, 9.04, 42.49], [-1.13, 8.97, 40.82], [-2.26, 11.4, 40.33], [-2.41, 11.47, 38.67], [-3.24, 4.04, 38.45], [-2.79, 9.69, 38.11], [-2.08, 11.32, 36.22], [1.32, 4.01, 35.89], [-2.47, 9.54, 35.65], [-2.64, 9.61, 33.98], [2.16, 5.55, 33.49], [2.35, 5.47, 31.82], [-2.0, 11.26, 31.62], [1.24, 4.01, 31.24], [-3.16, 3.98, 29.36], [-2.89, 9.72, 29.06], [-1.34, 8.98, 28.89], [-1.22, 8.66, 27.27], [-3.03, 3.96, 47.17], [-2.84, 3.87, 45.52], [-1.26, 3.17, 45.33], [-0.97, 8.89, 44.93], [0.54, 2.39, 43.07], [0.84, 8.1, 42.71], [-0.55, 0.93, 42.49], [-0.39, 0.86, 40.82], [-1.52, 3.29, 40.33], [-1.67, 3.36, 38.67], [0.46, 2.42, 38.45], [0.9, 8.06, 38.11], [-1.34, 3.21, 36.22], [-0.9, 8.87, 35.89], [1.23, 7.91, 35.65], [1.06, 7.99, 33.98], [-3.02, 3.93, 33.49], [-2.83, 3.84, 31.83], [-1.26, 3.15, 31.61], [-0.96, 8.87, 31.23], [0.53, 2.39, 29.37], [0.83, 8.08, 29.03], [-0.55, 0.91, 28.84], [-0.38, 0.7, 27.18], [-1.55, 7.2, 47.17], [-1.36, 7.11, 45.52], [0.22, 6.42, 45.33], [-2.45, 5.65, 44.93], [2.02, 5.63, 43.07], [-0.64, 4.86, 42.71], [0.93, 4.17, 42.49], [1.09, 4.1, 40.82], [-0.04, 6.53, 40.33], [-0.19, 6.61, 38.67], [1.93, 5.67, 38.45], [-0.57, 4.82, 38.11], [0.14, 6.46, 36.22], [-2.38, 5.63, 35.89], [-0.25, 4.67, 35.65], [-0.42, 4.75, 33.98], [-1.54, 7.17, 33.49], [-1.36, 7.08, 31.82], [0.21, 6.4, 31.62], [-2.47, 5.61, 31.26], [2.02, 5.65, 29.53], [-0.67, 4.88, 29.06], [0.92, 4.21, 28.89], [1.21, 4.34, 27.26]], "largest_force_eV_per_A": 0.101}, "run_times": ["structure search with the learned potential PET-MAD and D3 (204 atoms): 704 s on 16 vCPUs (AMD EPYC).", "r²SCAN+rVV10 potentials and edges of a bulk crystal in our DFT code, 2 runs (6 to 16 atoms): 4 to 6 s each on 16 vCPUs (AMD EPYC).", "HSE06 band edges of a bulk crystal in our DFT code, 2 runs (6 to 16 atoms): 6 to 13 s each on 16 vCPUs (AMD EPYC, Intel Xeon).", "r²SCAN+rVV10 relaxation of a slab in our DFT code, 3 runs (96 to 204 atoms): 96 to 782 s each on 16 vCPUs (Intel Xeon).", "r²SCAN+rVV10 single point of a slab in our DFT code, 3 runs (96 to 204 atoms): 52 to 285 s each on 16 vCPUs (AMD EPYC)."]}